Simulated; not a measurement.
{"reaction": "Pt(MeCp)(CH3)3 + HBr → Pt(MeCp)(CH3)2Br + CH4", "what": "Protolysis in the gas: the Br of HBr takes the place of CH3 on Pt, and that leaves with its H.", "abbreviations": {"MeCp": "methylcyclopentadienyl, C6H7"}, "about": "One reaction of two uncharged molecules in the gas. The first is a precursor for atomic layer or chemical vapour deposition, a fragment of one or the product of its earlier exchanges, and the other a co-reactant, etchant, by-product or radical that it may meet. Such reactions run where doses overlap, and are only analogues of those on a surface. The reaction was listed by rule, so the same pair may react faster in another way, and its molecules may never have been made. Each is taken as a monomer, though some, such as BH3 and many of Al's, dimerise. Formulas show which atoms are joined, and no multiple bonds.", "method": {"program": "PySCF 2.15.1, in Gaussian basis sets with density fitting. Elements beyond Kr have scalar-relativistic core potentials, and lighter ones no relativity.", "search": "The learned potential OrbMol-v2 searched each molecule's shapes, conformers and spins. It sought the path from random guesses with the bonds half made, and by drawing the free molecules together, and followed each saddle down on both sides. Isomers of one complex are taken to interconvert freely.", "structures": "The lowest few forms of each molecule and the lowest path's saddles were relaxed in ωB97X-D3(BJ), in def2-TZVP with def2-SVP on C and H. So were that path's intermediates, and the reactants' complex and the deepest one where the potential binds them by over 34 kJ/mol, in one whole spin. That functional also gave the harmonic vibrations (by finite differences), the dipoles, the Mayer bond orders and the Hirshfeld charges, whose free atoms are spherical, spin-restricted Hartree–Fock ones.", "energies": "Single points on those structures in def2-TZVPD, with no counterpoise correction. ωB97M-V is the main method, and each molecule has the spin that is lowest in it. Open shells are unrestricted, and so is a singlet saddle, pair's complex or molecule with a partly filled d shell, where ωB97X-D3(BJ) finds that lower. Those states were tested for stability only in that functional, from which the others start. The d⁰ molecules of Cr, Ru and Os were tested too, unless a doubt says otherwise, but are taken as open shells only where all four functionals prefer that by 8 kJ/mol or more, since exact exchange favours it. Other singlet molecules are restricted and untested. r²SCAN has no exact exchange, and usually puts barriers too low. Spin–orbit coupling is left out, but for the levels of free O, OH and halogen atoms, which are from separate first-order PBE0 runs in our DFT code.", "thermal_terms": "Ideal gases at 1 bar, of rigid rotors with unscaled harmonic vibrations, each in one conformer. The entropy of modes under about 100 cm⁻¹ is damped by Grimme's formula. All the methods share these terms.", "rates": "Transition-state theory from the free reactants over each saddle, with Eckart's tunnelling. That is in series with their meeting, as hard spheres 5 Å across, and with the products' parting, by detailed balance with such a meeting (or for a single product, with its falling apart at kT/h). They're forward rates, in the limit of high pressure, with any complex in a steady state. An error of 10 kJ/mol changes one eightfold at 300 °C. The shared entropies' error can be tenfold too, and isn't in the spread."}, "known_errors": ["Against measurements on small molecules, ωB97M-V missed three of our five marks. Its reaction enthalpies are off by 7 kJ/mol on average (8%) in 27 cases with no transition metal, which passed, and by 20 (24%) in 14 with one, which missed. Its 16 rates of abstraction are off threefold on average, which passed. Its 12 other rates are off twentyfold, and their changes between like cases by 106%, which missed. The worst are its only two of transition metals: Ti(NMe2)4 with NH3 is ten million times too slow, for no known reason, and Fe(CO)4 with H2, which changes spin, 20,000 times too fast. Its 20 activation energies are off by 7 kJ/mol (42%), which missed. In that order CCSD(T), which lacks that Ti case, is off by 6%, 16%, elevenfold, eightfold and 21%. Four more cases have no calculated rate. Nearly all the rates are of silanes and germanes, and none is of Mo, W, Ru, Rh or Ir, nor of an exchange between centres, a silylation, an addition to an oxo or a transfer of O.", "In 47 random cases with a rate, most of them small, a separate search from other random starts gave one over ten times higher in 1 (2%), by 300,000 times, and over ten times lower in 2.", "DFT refines only the potential's lowest saddle for a stage, unless that fails. "], "molecules": {"Pt(MeCp)(CH3)3": {"spin": "singlet", "reacting_bonds": ["Pt–C 2.05 Å, order 0.95"], "charges_e": ["Pt +0.49"], "dipole_D": 1.75, "symmetry_number": 1}, "HBr": {"spin": "singlet", "reacting_bonds": ["H–Br 1.42 Å, order 0.99"], "dipole_D": 0.95, "symmetry_number": 1}, "Pt(MeCp)(CH3)2Br": {"spin": "singlet", "reacting_bonds": ["Pt–Br 2.44 Å, order 0.75"], "charges_e": ["Pt +0.48"], "dipole_D": 5.14, "symmetry_number": 1}, "CH4": {"spin": "singlet", "reacting_bonds": ["H–C 1.10 Å, order 1.00"], "dipole_D": 0.0, "symmetry_number": 12}}, "reaction_enthalpy_at_298_K_kJ_mol": {"ωB97M-V": -98.8, "PW6B95-D3(BJ)": -106.2, "PBE0-D3(BJ)": -102.3, "r²SCAN-D4": -102.6, "range": "7.4 kJ/mol, 7% of their mean size", "signs": "agree"}, "of_which_zero_point_kJ_mol": 8.8, "reaction_entropy_at_298_K_J_mol_K": -10.6, "ωB97M-V_reaction_free_energy_at_1_bar_kJ_mol": {"100 °C": -95.1, "200 °C": -94.2, "300 °C": -93.3, "400 °C": -92.2}, "paths": [{"whole_spin": "singlet", "tries": 192, "path": "The lowest found. A lower one may exist.", "stages": [{"imaginary_mode_cm-1": "858i", "enthalpy_over_the_free_reactants_at_298_K_kJ_mol": {"ωB97M-V": 87.7, "PW6B95-D3(BJ)": 82.4, "PBE0-D3(BJ)": 73.4, "r²SCAN-D4": 70.9, "range": "16.8 kJ/mol, 21% of their mean size", "signs": "agree"}, "of_which_zero_point_kJ_mol": 4.1, "entropy_at_298_K_J_mol_K": -163.3, "parting": ["Pt–C 2.25 Å, order 0.59", "H–Br 1.96 Å, order 0.41"], "forming": ["Pt–Br 3.49 Å, order 0.12", "H–C 1.35 Å, order 0.44"], "other_bonds_between_the_two": ["Pt–H 1.90 Å, order 0.17"], "charge_on_the_first_reactants_atoms_e": 0.43, "structure_Å": "Pt 0.00 0.00 0.00; C 0.21 -0.52 -1.99; H 0.37 -1.61 -2.04; H -0.71 -0.26 -2.53; H 1.05 0.00 -2.45; C 2.22 -0.33 0.03; H 2.08 -1.35 -0.36; H 2.87 -0.43 0.92; H 2.72 0.30 -0.71; C 0.19 1.90 -0.77; H 0.15 2.59 0.08; H -0.62 2.10 -1.49; H 1.16 2.01 -1.27; C -1.95 1.97 1.86; H -2.76 2.00 2.61; H -2.27 2.56 0.99; H -1.05 2.44 2.30; C -1.66 0.56 1.48; C -0.81 -0.33 2.16; H -0.20 -0.08 3.02; C -0.82 -1.62 1.47; H -0.27 -2.50 1.78; C -1.68 -1.51 0.37; H -1.89 -2.29 -0.37; C -2.13 -0.13 0.29; H -2.85 0.26 -0.43; Br 1.87 1.88 2.27; H 1.61 0.56 0.84"}, {"imaginary_mode_cm-1": "68i", "enthalpy_over_the_free_reactants_at_298_K_kJ_mol": {"ωB97M-V": 80.7, "PW6B95-D3(BJ)": 73.7, "PBE0-D3(BJ)": 78.8, "r²SCAN-D4": 74.5, "range": "7.0 kJ/mol, 9% of their mean size", "signs": "agree"}, "of_which_zero_point_kJ_mol": 14.0, "entropy_at_298_K_J_mol_K": -152.3, "parting": ["Pt–C 2.60 Å, order 0.32", "H–Br 2.50 Å, order 0.10"], "forming": ["Pt–Br 3.40 Å, order 0.26", "H–C 1.14 Å, order 0.77"], "other_bonds_between_the_two": ["Pt–H 1.96 Å, order 0.18"], "charge_on_the_first_reactants_atoms_e": 0.59, "structure_Å": "Pt 0.00 0.00 0.00; C 1.01 -2.38 0.19; H 1.00 -2.75 -0.85; H 1.92 -1.81 0.40; H 0.94 -3.22 0.90; C 1.03 -0.05 -1.77; H 2.10 -0.13 -1.54; H 0.73 -0.91 -2.39; H 0.85 0.87 -2.34; C -1.58 -0.56 -1.19; H -2.46 -0.57 -0.54; H -1.40 -1.57 -1.58; H -1.70 0.15 -2.03; C -2.69 1.62 1.25; H -3.06 2.38 1.95; H -3.08 0.64 1.55; H -3.07 1.87 0.24; C -1.20 1.58 1.26; C -0.40 0.93 2.20; H -0.76 0.33 3.03; C 1.01 1.11 1.84; H 1.86 0.72 2.40; C 1.08 1.87 0.67; H 1.98 2.18 0.14; C -0.30 2.04 0.19; H -0.60 2.65 -0.66; Br -1.98 -1.94 1.96; H 0.01 -1.91 0.45"}], "lowest_complexes_found": [{"what": "an intermediate that of the reacting bonds has only the old Pt–C and the new H–C", "enthalpy_over_the_free_reactants_at_298_K_kJ_mol": {"ωB97M-V": 83.0, "PW6B95-D3(BJ)": 78.4, "PBE0-D3(BJ)": 80.3, "r²SCAN-D4": 79.1, "range": "4.6 kJ/mol, 6% of their mean size", "signs": "agree"}, "entropy_at_298_K_J_mol_K": -142.8, "parting": ["Pt–C 2.49 Å, order 0.37", "H–Br 2.50 Å, order 0.13"], "forming": ["Pt–Br 3.59 Å, order 0.18", "H–C 1.15 Å, order 0.72"], "other_bonds_between_the_two": ["Pt–H 1.90 Å, order 0.20"], "charge_on_the_first_reactants_atoms_e": 0.61}]}], "rates": {"°C": [100, 200, 300, 400], "log10_rate_constant_cm3_per_molecule_and_s": {"ωB97M-V": [-27.0, -24.2, -22.4, -21.1], "PW6B95-D3(BJ)": [-26.2, -23.6, -21.9, -20.6], "PBE0-D3(BJ)": [-25.5, -23.0, -21.4, -20.2], "r²SCAN-D4": [-25.0, -22.6, -21.1, -20.0], "range": [2.0, 1.6, 1.3, 1.1]}, "ωB97M-V_log10_chance_per_collision": [-17.4, -14.7, -12.9, -11.6], "ωB97M-V_limited_at_300_°C_by": "a saddle", "ωB97M-V_tunnelling_factor_at_the_highest_saddle": [1.7, 1.4, 1.2, 1.2]}, "run_times": ["search over shapes, conformers and spins, with the learned potential OrbMol-v2 (26 atoms): 144 s on 16 vCPUs (AMD EPYC).", "ωB97X-D3(BJ) relaxations and vibrations, and single points in four functionals, in PySCF, 2 runs (23 to 26 atoms): 2,424 to 5,778 s each on 8 vCPUs (Intel Xeon).", "search over shapes, conformers and spins, with the learned potential OrbMol-v2, 3 runs (2 to 23 atoms): 9 to 171 s each on 4 vCPUs (AMD EPYC, Intel Xeon).", "ωB97X-D3(BJ) relaxations and vibrations, and single points in four functionals, in PySCF, 2 runs (2 to 5 atoms): 10 to 15 s each on 4 vCPUs (AMD EPYC).", "search for a reaction's path, with the learned potential OrbMol-v2, 2 runs (28 atoms): 778 to 1,858 s each on 16 vCPUs (AMD EPYC, Intel Xeon).", "ωB97X-D3(BJ) saddle search and vibrations, and single points in four functionals, in PySCF, 2 runs (28 atoms): 2,607 to 2,790 s each on 16 vCPUs (AMD EPYC, Intel Xeon).", "ωB97X-D3(BJ) relaxation of a complex, its vibrations, and single points in four functionals, in PySCF (28 atoms): 3,057 s on 16 vCPUs (AMD EPYC)."]}